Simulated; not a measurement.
{"property": "ideal tensile strength", "host": "W", "host_structure": "bcc", "load": "tension along [1 0 0]", "guest": "Ru on 1 of 16 W sites", "cell": "W15Ru", "series": ["The ideal strength of bcc W in tension along [1 0 0], with a guest on 1 of 16 W sites", "The ideal strength of bcc W in tension along [1 0 0], by its share of Ru on W sites"], "definition": "The crystal is stretched along [1 0 0], which is z, with its atoms and the other five stresses relaxed. The x axis is along [0 1 0]. The guests form an ordered, neutral superlattice, whether or not so much would dissolve. Its planes of guests can set the peak, so a random solution's strength may be quite different. The ideal strength is the first peak of the true stress against the engineering strain, along a path that keeps the cell's periodicity and the symmetry that the load leaves. It is an upper bound for a crystal with no defects, and real ones usually fail far below it.", "method": "r²SCAN, PBEsol and RPBE each relaxed the crystal and followed its own path, in VASP 6.6.1 (a patched build), in a cell of 16 atoms with 432 k-points and Methfessel–Paxton smearing of 0.2 eV. All values are from plane waves to 600 eV and the PAW datasets W_sv_GW and Ru_sv_GW. Stresses were corrected for the basis's Pulay stress. An optimiser of ours relaxed whatever the load's symmetry leaves free, until what was left should change the stress by about 1% or 0.02 GPa, though a point, even the peak, can be some 6% high where the crystal is about to give way. The highest point was then nudged, within that symmetry, and relaxed again more tightly. A fall of under 2% or 0.12 GPa isn't counted as a peak. The peak is the highest calculated point, so its strain can be off by half a step, and its stress can be about 2% low. The runs had no spin, and at the highest stress a start from parallel moments found no lower state. With no load, the cell was also relaxed from a shake, which found nothing over 0.015 eV lower. The pure host's path, on its own usual k-mesh, was tested near its highest stress, and further back if it was unstable there. The test took the phonons by finite displacements (Phonopy), at the 32 wavevectors of a supercell of 32 atoms with 216 k-points, and long waves in every direction from the elastic constants under that stress. It misses instabilities at other wavevectors, and any that has healed by that strain. Wavevectors are in the conventional cell's reciprocal vectors. There is no spin–orbit coupling, zero-point motion or temperature.", "known_errors": "Values of this sort haven't been checked against measurements. In a sample of cases, a finer k-mesh with less smearing moved most peaks by under 1%, but several metals' by up to 7%. Where a curve pauses, the mesh can also decide whether that pause counts as the first peak, and so change the value severalfold. Single points in a second code, our DFT code, on the same structures gave most peak stresses within 2%, and all over 1 GPa within 6%. A metal's first slope is less certain than its peak. In tests of a metal with a guest, the finer mesh moved changes from the pure host of under 20% by up to 2 percentage points, so a smaller change means little.", "peak_stress_GPa": {"r2SCAN": 28.5, "PBEsol": 25.9, "RPBE": 23.8}, "agreement": "The methods span 4.7 GPa, or 18% of their mean size.", "strain_at_the_peak_percent": {"r2SCAN": 13.4, "PBEsol": 12.5, "RPBE": 12.5}, "how_the_path_ends": {"r2SCAN, PBEsol and RPBE": "The stress passes through a smooth peak."}, "earlier_instability": "Whether a distortion that the path forbids sets in earlier wasn't tested. In r²SCAN, in the pure host, no tested phonon or long wave is clearly unstable at a strain of 12.5%, where the stress is 96% of its highest.", "pure_host_peak_stress_on_the_same_k_points_GPa": {"r2SCAN": 32.3, "PBEsol": 29.8, "RPBE": 27.4}, "change_from_the_pure_host_percent": {"r2SCAN": -11.9, "PBEsol": -13.3, "RPBE": -13.0}, "agreement_on_the_change": "The methods agree on the sign. They span 1.4 percentage points, or 11% of their mean size.", "unstrained_crystal": {"space_group": "Pm-3m (221)", "conventional_cell_to_which_the_indices_refer_as_a_mean_over_the_supercell": {"r2SCAN": {"a_ang": 3.158}, "PBEsol": {"a_ang": 3.146}, "RPBE": {"a_ang": 3.188}}, "volume_that_the_guest_adds_good_to_about_1_r2SCAN_ang3": -2.1, "structure_r2SCAN": {"cell_ang": [[0.0, 6.317, 0.0], [6.317, 0.0, 0.0], [0.0, 0.0, -6.317]], "atoms_ang": ["W 1.584 4.733 -4.733", "W 4.733 1.584 -4.733", "W 0.000 0.000 -3.158", "W 1.584 1.584 -1.584", "W 3.158 0.000 0.000", "W 0.000 3.158 0.000", "W 1.584 1.584 -4.733", "W 3.158 3.158 -3.158", "W 4.733 1.584 -1.584", "W 1.584 4.733 -1.584", "W 3.158 3.158 0.000", "W 4.733 4.733 -4.733", "W 0.000 3.158 -3.158", "W 3.158 0.000 -3.158", "W 4.733 4.733 -1.584", "Ru 0.000 0.000 0.000"]}}, "path_r2SCAN": {"columns": ["strain_percent", "stress_GPa", "energy_meV_per_atom", "volume_change_percent", "strain_along_x_percent", "strain_along_y_percent", "the_W–W_bond_that_stretches_most_ang"], "rows": ["0.0 | 0.0 | 0.0 | 0.0 | 0.0 | 0.0 | 3.168", "1.0 | 3.98 | 1.9 | 0.4 | -0.3 | -0.3 | 3.2", "2.5 | 9.47 | 11.8 | 1.1 | -0.7 | -0.7 | 3.25", "5.0 | 17.2 | 44.3 | 2.1 | -1.4 | -1.4 | 3.333", "7.5 | 23.1 | 92.5 | 3.0 | -2.1 | -2.1 | 3.419", "10.0 | 26.8 | 151.2 | 3.8 | -2.9 | -2.9 | 3.508", "12.5 | 28.4 | 214.6 | 4.3 | -3.7 | -3.7 | 3.604", "13.4 | 28.5 | 239.0 | 4.4 | -4.1 | -4.1 | 3.626", "15.0 | 28.1 | 278.6 | 4.5 | -4.7 | -4.7 | 3.661", "17.5 | 25.4 | 338.1 | 4.3 | -5.8 | -5.8 | 3.698"]}, "path_PBEsol_strain_percent_and_stress_GPa": "0.0 0.01; 1.0 3.82; 2.5 9.04; 5.0 16.4; 7.5 22.2; 10.0 25.3; 12.5 25.9; 13.8 25.4; 15.0 24.3", "path_RPBE_strain_percent_and_stress_GPa": "0.0 -0.01; 1.0 3.5; 2.5 8.25; 5.0 14.9; 7.5 20.0; 10.0 23.0; 12.5 23.8; 15.0 23.0", "at_the_highest_stress_r2SCAN": {"space_group": "P4/mmm (123)", "stresses_xx_yy_zz_yz_xz_xy_GPa_tension_positive": [-0.02, -0.02, 28.5, 0.0, 0.0, 0.0], "bonds_in_the_cell_with_their_lengths_unstrained_and_here_ang": ["4 W–W: 3.17 to 3.63", "2 W–Ru: 3.16 to 3.58", "6 W–W: 3.16 to 3.58", "4 W–W: 3.15 to 3.54", "8 W–W: 2.73 to 2.81", "16 W–W: 2.74 to 2.81", "8 W–Ru: 2.74 to 2.80", "3 more sets", "12 W–W: 3.16 to 3.03", "4 W–Ru: 3.16 to 3.03", "8 W–W: 3.17 to 3.02"], "structure": {"cell_ang": [[0.0, 6.06, 0.0], [6.06, 0.0, 0.0], [0.0, 0.0, -7.166]], "atoms_ang": ["W 1.512 4.548 -5.353", "W 4.548 1.512 -5.353", "W 0.000 0.000 -3.583", "W 1.512 1.512 -1.813", "W 3.030 0.000 0.000", "W 0.000 3.030 0.000", "W 1.512 1.512 -5.353", "W 3.030 3.030 -3.583", "W 4.548 1.512 -1.813", "W 1.512 4.548 -1.813", "W 3.030 3.030 0.000", "W 4.548 4.548 -5.353", "W 0.000 3.030 -3.583", "W 3.030 0.000 -3.583", "W 4.548 4.548 -1.813", "Ru 0.000 0.000 0.000"]}}, "run_times": ["r²SCAN relaxation of the crystal, in VASP, 2 runs (1 atoms): 32 to 237 s each on 16 vCPUs (AMD EPYC).", "r²SCAN relaxations of the crystal with its guest, in VASP (16 atoms): 1,739 s on 32 vCPUs (AMD EPYC).", "r²SCAN relaxations along the path, in VASP, 4 runs (16 atoms): 1,254 to 1,428 s each on 32 vCPUs (AMD EPYC, Intel Xeon).", "r²SCAN relaxations along the path, in VASP, 2 runs (1 atoms): 268 to 558 s each on 16 vCPUs (AMD EPYC, Intel Xeon).", "r²SCAN phonons and stiffness of the unstrained crystal, in VASP (32 atoms): 3,227 s on 32 vCPUs (AMD EPYC).", "r²SCAN phonons and stiffness of the strained crystal, in VASP (32 atoms): 3,021 s on 32 vCPUs (AMD EPYC).", "r²SCAN single point at the peak, and a trial of moments, in VASP (16 atoms): 1,189 s on 32 vCPUs (AMD EPYC).", "PBEsol relaxation of the crystal, in VASP (16 atoms): 220 s on 32 vCPUs (Intel Xeon).", "PBEsol relaxations along the path, in VASP, 2 runs (16 atoms): 1,338 to 1,447 s each on 32 vCPUs (AMD EPYC, Intel Xeon).", "PBEsol relaxation of the crystal, in VASP (1 atoms): 34 s on 16 vCPUs (Intel Xeon).", "PBEsol relaxations along the path, in VASP (1 atoms): 265 s on 16 vCPUs (AMD EPYC).", "RPBE relaxation of the crystal, in VASP (16 atoms): 281 s on 32 vCPUs (AMD EPYC).", "RPBE relaxations along the path, in VASP, 2 runs (16 atoms): 1,099 to 1,463 s each on 32 vCPUs (Intel Xeon).", "RPBE relaxation of the crystal, in VASP (1 atoms): 74 s on 16 vCPUs (AMD EPYC).", "RPBE relaxations along the path, in VASP (1 atoms): 141 s on 16 vCPUs (Intel Xeon)."]}